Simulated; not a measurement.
{"formula": "Fr2KAgF6", "space_group": "Fm-3m", "property": "effective masses", "method": {"name": "r²SCAN without spin–orbit coupling or phonons, as the bare bands' conductivity masses, averaged over each edge's carriers at 300 K", "program": "The DFT code and BoltzTraP2 26.3.1"}, "notes": ["The distance to the next band is the least at one k-point, among the states within 0.1 eV of the edge.", "The masses are averaged over magnetic domains.", "Spin–orbit coupling on its heavy atoms can change the masses markedly.", "The moments are held in their order, which a real crystal may have lost at 300 K. Another order, even of nearly the same energy, can halve or double a heavy mass.", "Values are capped at 50 mₑ. A heavier mass is only rough, and the interpolation's noise can make it far too light.", "The remaining notes are on the crystal's structure and ground state.", "Nearly all the compounds of Fr from which the hull is built are copies of like elements' compounds, so a missing competing phase is likelier than usual.", "r²SCAN can choose the wrong magnetic order, or give one to a crystal that really has none."], "caution": "Some of these results are doubtful; see the notes after them.", "values": {"electron_mass_mₑ": "over 50", "electron_density_of_states_mass_mₑ": 25, "effective_density_of_conduction_states_at_300_K_per_cm3": 3.1e+21, "distance_to_the_next_conduction_band_of_its_spin_eV": 0.0, "hole_mass_mₑ": "over 50", "hole_density_of_states_mass_mₑ": 36, "effective_density_of_valence_states_at_300_K_per_cm3": 5.4e+21, "distance_to_the_next_valence_band_of_its_spin_eV": 0.0}, "structure": {"cell": {"a": 9.295}, "sites": [["Fr", "8c", 0.25, 0.25, 0.25], ["K", "4a", 0, 0, 0], ["Ag", "4b", 0.5, 0.5, 0.5], ["F", "24e", 0.2758, 0, 0]], "relaxed_in": "r²SCAN", "starting_structure": "a guess, made by putting other elements into another crystal's structure, with its cell estimated from like compounds, by learned potentials and a fit to DFT's volumes"}, "ground_state": {"method": "r²SCAN", "program": "dft", "energy_above_hull_meV_per_atom": 0, "magnetic_order": "antiferromagnetic"}, "notes_on_the_results": {"notes": ["Electrons: 69 mₑ in all directions. Their density-of-states mass, with all bands and valleys, is 24.9 mₑ. At the edge's own wavevector, the next band of its spin lies 0.06 eV higher. Among the states within 0.1 eV of the edge, that vertical distance falls to zero.", "Holes: 120 mₑ in all directions. Their density-of-states mass, with all bands and valleys, is 36.1 mₑ. At the edge's own wavevector, the next band of its spin lies 0.04 eV lower. Among the states within 0.1 eV of the edge, that vertical distance falls to zero.", "The gap of these bands, 1.54 eV, is well under HSE06's, 3.08, so their edges may be other states than the real ones, or have other shapes.", "The magnetic cell is twice as large as the crystal's primitive cell. That folds the bands, so the next band can be the same one, brought from another wavevector.", "The interpolation failed our checks on a uniform k-mesh of 196 points, so these masses are from one of 392, with any finer points near the band edges.", "The remaining notes are on the crystal's structure and ground state.", "Without a U, the gap in r²SCAN of a compound with moments on an open d shell can be several times too narrow."], "on_the_method": {"known_error": "We have no test on magnets or on bands as narrow as its electrons' and holes', whose masses depend strongly on the functional, and whose real carriers often hop as small polarons."}}, "run_times": {"this_property": ["r²SCAN single point with band energies, 10 runs (20 atoms, 108 k-points, spin-polarised): from 17 s (bands at 1 k-point) to 3.0 min (bands at 320 k-points) on 16 vCPUs (AMD EPYC), summing to 9.7 min.", "BoltzTraP2, band interpolation and Boltzmann transport, 2 runs (20 atoms, 8 bands): 3 s (58 irreducible k-points) and 4 s (28 irreducible k-points) on 4 vCPUs (Intel Xeon).", "Together these used 2.6 vCPU-hours."]}}